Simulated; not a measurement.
{"material": "amorphous Si₈₅Al₁₀Mg₅ oxide", "family": "silicate, aluminate and oxynitride glasses", "design": {"Al": 10, "Mg": 5, "Sr": 0, "La": 0, "Y": 0, "Sc": 0, "Ta": 0, "Ti": 0, "nitrogen": 0}, "nominal_atomic_percent": {"Si": 29.31, "Al": 3.45, "Mg": 1.72, "O": 65.52}, "method": "One small cell of this glass, which a learned potential quenched from the melt. r²SCAN in the DFT code relaxed the atoms without spin, in a cell whose volume the potential had set, and HSE06 was run on the result. A gap lies between a cell's highest filled and lowest empty levels at Γ, so tail and defect states count. The formation energy is from the elements' crystals and O₂ and N₂ molecules, with no correction. The quench is many orders of magnitude faster than any real melt's, and the glass has no hydrogen or pores, so a deposited film may be denser or lighter. This composition may crystallise or unmix when it is really melted.", "check_against_measurements": "None of these values has been checked against measurements.", "atoms_in_the_cell": {"Al": 2, "Mg": 2, "O": 53, "Si": 24}, "shows_crystalline_order": false, "formation_energy_ev_per_atom": -2.911, "r2scan_gap_ev": 4.386, "hse06_gap_ev": 5.478, "relaxation": {"converged": true, "steps": 5, "energy_change_ev": -0.094, "largest_force_left_ev_per_angstrom": 0.051}, "structure_from_the_learned_potential": {"cubic_cell_side_angstrom": 10.621, "positions_angstrom": {"Al": [[9.52, 1.034, 7.928], [4.353, 5.655, 8.912]], "Mg": [[0.532, 1.211, 5.627], [6.865, 6.608, 7.739]], "O": [[6.303, 10.322, 6.003], [10.444, 1.308, 9.332], [9.95, 5.077, 2.055], [7.238, 8.658, 7.876], [8.68, 8.146, 2.649], [6.026, 5.815, 9.508], [2.047, 7.665, 0.311], [1.527, 8.936, 8.712], [8.214, 6.887, 9.499], [3.682, 7.169, 2.434], [9.503, 9.184, 9.295], [4.418, 9.445, 3.443], [5.245, 10.496, 0.985], [10.379, 5.235, 6.486], [3.615, 3.063, 1.592], [7.872, 0.621, 7.946], [4.626, 1.315, 3.068], [5.533, 10.523, 8.705], [8.507, 9.497, 4.92], [1.804, 0.025, 4.814], [9.792, 2.437, 6.902], [10.49, 10.369, 7.145], [7.958, 4.561, 0.357], [6.168, 7.661, 3.43], [8.319, 3.041, 2.58], [5.895, 5.139, 5.018], [4.053, 8.922, 9.938], [10.164, 7.678, 7.362], [3.004, 2.858, 4.19], [8.074, 6.295, 6.139], [7.899, 5.826, 3.488], [7.794, 1.488, 4.774], [2.138, 9.295, 2.321], [1.044, 6.94, 2.57], [6.906, 9.084, 10.354], [10.525, 9.823, 3.264], [3.245, 4.971, 5.643], [6.947, 6.769, 1.191], [10.003, 3.021, 0.503], [4.266, 7.271, 5.067], [1.411, 3.28, 6.215], [1.223, 4.741, 3.906], [10.081, 7.451, 4.788], [0.273, 3.897, 8.708], [5.091, 5.893, 7.263], [1.947, 1.147, 2.461], [6.744, 10.402, 3.223], [8.3, 3.892, 5.082], [10.275, 2.2, 4.212], [3.718, 4.441, 9.935], [1.86, 2.659, 10.35], [1.82, 4.843, 1.237], [3.144, 6.851, 8.689]], "Si": [[0.331, 2.706, 9.877], [8.76, 2.626, 4.128], [0.864, 5.344, 2.44], [7.498, 5.245, 4.915], [2.781, 3.798, 0.425], [9.036, 3.902, 1.41], [0.04, 9.052, 8.098], [7.453, 7.12, 2.662], [7.324, 10.59, 4.726], [6.69, 10.256, 7.579], [8.045, 8.525, 9.352], [2.242, 7.772, 1.89], [4.595, 7.867, 3.594], [7.27, 5.924, 10.505], [4.59, 5.822, 5.729], [9.747, 6.689, 6.175], [5.266, 10.552, 2.618], [1.455, 10.407, 3.286], [3.243, 2.073, 2.808], [2.682, 8.112, 9.53], [0.091, 3.765, 7.096], [5.404, 9.769, 10.163], [2.187, 3.992, 4.945], [9.532, 8.734, 3.903]]}}, "structure_relaxed_by_dft": {"cubic_cell_side_angstrom": 10.621, "positions_angstrom": {"Al": [[9.53, 1.023, 7.907], [4.344, 5.643, 8.925]], "Mg": [[0.593, 1.241, 5.604], [6.844, 6.639, 7.748]], "O": [[6.289, 10.314, 6.001], [10.432, 1.314, 9.318], [9.938, 5.059, 2.077], [7.238, 8.662, 7.885], [8.674, 8.163, 2.647], [6.019, 5.836, 9.518], [2.077, 7.639, 0.318], [1.539, 8.923, 8.718], [8.201, 6.901, 9.511], [3.666, 7.177, 2.481], [9.517, 9.187, 9.302], [4.394, 9.465, 3.458], [5.228, 10.481, 0.988], [10.385, 5.227, 6.47], [3.599, 3.065, 1.59], [7.881, 0.615, 7.924], [4.631, 1.326, 3.063], [5.54, 10.532, 8.706], [8.497, 9.502, 4.919], [1.828, 0.027, 4.809], [9.846, 2.408, 6.872], [10.501, 10.348, 7.146], [7.95, 4.577, 0.371], [6.161, 7.677, 3.456], [8.313, 3.022, 2.573], [5.897, 5.142, 5.016], [4.081, 8.896, 9.937], [10.164, 7.664, 7.379], [2.996, 2.844, 4.185], [8.073, 6.275, 6.148], [7.89, 5.838, 3.485], [7.796, 1.477, 4.773], [2.138, 9.291, 2.334], [1.032, 6.935, 2.559], [6.915, 9.093, 10.355], [10.525, 9.84, 3.291], [3.259, 4.974, 5.627], [6.923, 6.8, 1.202], [9.99, 3.039, 0.492], [4.283, 7.285, 5.1], [1.428, 3.291, 6.202], [1.236, 4.749, 3.895], [10.066, 7.462, 4.797], [0.272, 3.89, 8.691], [5.09, 5.869, 7.27], [1.943, 1.138, 2.448], [6.733, 10.401, 3.22], [8.309, 3.881, 5.059], [10.283, 2.178, 4.184], [3.706, 4.437, 9.941], [1.85, 2.653, 10.34], [1.799, 4.838, 1.221], [3.154, 6.851, 8.68]], "Si": [[0.32, 2.705, 9.866], [8.774, 2.599, 4.111], [0.858, 5.338, 2.433], [7.502, 5.229, 4.905], [2.761, 3.787, 0.421], [9.026, 3.896, 1.417], [0.054, 9.049, 8.103], [7.438, 7.147, 2.674], [7.307, 10.587, 4.722], [6.687, 10.269, 7.572], [8.055, 8.539, 9.357], [2.24, 7.773, 1.904], [4.581, 7.889, 3.622], [7.262, 5.942, 10.528], [4.596, 5.824, 5.73], [9.748, 6.685, 6.177], [5.248, 10.557, 2.619], [1.465, 10.412, 3.295], [3.227, 2.063, 2.795], [2.703, 8.104, 9.532], [0.108, 3.752, 7.086], [5.409, 9.776, 10.163], [2.197, 3.988, 4.93], [9.529, 8.753, 3.901]]}}, "run_times": ["a learned potential's quench at 7 K/ps in LAMMPS, 4 melts to a run, 4 runs (400 atoms): 4,120 to 5,383 s each on 4 vCPUs (AMD EPYC).", "a learned potential's quench of 6 small cells in LAMMPS (81 atoms): 218 s on 4 vCPUs (AMD EPYC).", "r²SCAN relaxation, 6 runs (78 to 81 atoms): 13 to 37 s each on 16 vCPUs (AMD EPYC, Intel Xeon).", "r²SCAN single point, 6 runs (78 to 81 atoms): 5 to 16 s each on 16 vCPUs (AMD EPYC, Intel Xeon).", "HSE06 single point, 6 runs (78 to 81 atoms): 12 to 25 s each on 16 vCPUs (AMD EPYC, Intel Xeon)."]}